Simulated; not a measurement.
{"material": "F-43m SiGe(110) on P6₃/mmc WS₂(0001)", "family": "junctions of semiconductors and insulators", "design": {"substrate": "WS2", "film": "SiGe", "fit": 1}, "method": "One abrupt interface between two stoichiometric slabs in vacuum, at 0 K, with the film strained to the substrate. Each crystal was relaxed beforehand in r²SCAN+rVV10 in VASP. The learned potential PET-MAD ranked its faces and endings, and with D3 chose the arrangement, and but for a ferromagnet set the film's thinning and inner displacements and each slab's far face, which DFT holds as they are. r²SCAN+rVV10 in our DFT code (PAW, 480 eV, dipole correction) relaxed up to 6 Å on each side of the interface, and the same atoms of each slab alone, for up to three pairs of endings. The values are those of the pair with the highest work of separation less what its two cuts cost in the potential. Band edges are those of the unstrained bulk crystals in HSE06, plus any spin–orbit shift from r²SCAN in VASP, lined up by the atoms' potentials in each slab's middle, and followed to the interface along any field there.", "check_against_measurements": {"summary": "The valence offsets were compared with published measurements on 103 pairs, whatever face was measured, and the conduction offsets on 40, many of them derived from measured gaps. They were 0.91 and 0.93 eV off (root mean square). Half of the valence offsets were within 0.38 eV, but 19 missed by over 1 eV, and the worst by 3.9 eV. Sorted afterwards, those with a face that is said to be made neutral by a partly filled plane, or with a warning of a field, did no better than predicting no change, and those with a gap of over 6 eV were about 1.2 eV off. The work and the dipole are unchecked. About a fifth of the library was added after this comparison: most of its magnets, ordered alloys and semimetals, every crystal of over 24 atoms, and those with Pr, Nd or a noble gas.", "properties": {"valence offset": {"bar": "missed, with a mean error in a change of 0.92 eV, against a bar of 0.35 and 1.76 for predicting no change", "least_change_taken_as_resolved": "0.95 eV"}, "conduction offset": {"bar": "missed, with a mean error in a change of 0.70 eV, against a bar of 0.35 and 1.42 for predicting no change", "least_change_taken_as_resolved": "0.95 eV"}}}, "known_limit": "Our DFT code often warns that a k-mesh, which is shifted off Γ, lacks the crystal's symmetry. For 107 bulk crystals with that warning, the HSE06 gaps were within 0.1 eV of VASP's. Its effect on the slabs is untested. A slab of diamond, Si, Ge or a Si–Ge alloy has its far face, away from the interface, capped with hydrogen, which the counts of atoms include.", "warnings": ["Nothing tests whether the two crystals would react, or whether this interface could be grown. Other faces, endings or oxygen contents can give very different values."], "caution": "Some of these results are doubtful; see the notes after them.", "substrate": {"formula": "WS2", "space_group": "P6_3/mmc", "lattice_lengths_A": [3.167, 3.167, 12.419], "face": "(0001)", "cells_in_the_ending": 1, "outer_planes_before_relaxing": "S, W at 1.6 Å", "hse06_gap_eV": 1.5, "spin_orbit_coupling_included": true, "bare_ionisation_energy_eV": 5.45, "bare_electron_affinity_eV": 3.95}, "film": {"formula": "SiGe", "space_group": "F-43m", "lattice_lengths_A": [5.53, 5.53, 5.53], "face": "(110)", "cells_in_the_ending": 1, "outer_planes_before_relaxing": "SiGe, SiGe at 2.0 Å", "hse06_gap_eV": 1.01, "spin_orbit_coupling_included": true, "bare_ionisation_energy_eV": 5.16, "bare_electron_affinity_eV": 4.15}, "fit": "4 cells of SiGe(110) on 10 of WS₂(0001), with [001] along [1-100], in 86.9 Å² and 224 atoms; the film is strained by +1.2% and −0.8% in the plane and +0.1% along its normal", "values": {"valence_offset_eV": 0.29, "conduction_offset_eV": -0.21, "work_of_separation_J_per_m2": 0.27, "shortest_distance_across_A": 3.27, "interface_dipole_eV": -0.01, "alignment": "straddling (type I), with the lower conduction edge in SiGe and the higher valence edge in SiGe"}, "standard_errors": {}, "definitions": {"valence_offset_eV": "The film's valence edge less the substrate's.", "conduction_offset_eV": "The film's conduction edge less the substrate's.", "work_of_separation_J_per_m2": "The energy to part the interface into two relaxed slabs, with the film still strained.", "shortest_distance_across_A": "The shortest distance between an atom of the substrate and one of the film.", "interface_dipole_eV": "How far joining raises the film's levels against the substrate's, from where a common vacuum level puts them."}, "search": ["the learned potential PET-MAD, with D3's dispersion, relaxed 32 placings, and has a work of separation of 0.35 J/m² for this one", "WS₂ ends, before relaxing and in one cell of its face, in S, W at 1.6 Å", "SiGe ends, before relaxing and in one cell of its face, in SiGe, SiGe at 2.0 Å"], "other_endings": [], "bonding": "shortest distance across 3.27 Å (Ge–S, the film's atom first); contacts within 1.17 times their covalent radii and 0.7 Å of both atoms' shortest: none", "structure": {"cell_A": [[0.0, 5.486, 0.0], [-15.837, 0.0, 0.0], [0.0, 0.0, 61.44]], "symbols": "S W S S W S S W S S W S S W S S W S S W S S W S S W S S W S S W S S W S S W S S W S S W S S W S S W S S W S S W S S W S S W S S W S S W S S W S S W S S W S S W S S W S S W S S W S S W S S W S S W S S W S S W S S W S S W S S W S S W S S W S Ge Si Ge Si Ge Si Ge Si Ge Si Ge Si Ge Si Ge Si Ge Si Ge Si Ge Si Ge Si H H Ge Si Ge Si Ge Si Ge Si Ge Si Ge Si Ge Si Ge Si Ge Si Ge Si Ge Si Ge Si H H Ge Si Ge Si Ge Si Ge Si Ge Si Ge Si Ge Si Ge Si Ge Si Ge Si Ge Si Ge Si H H Ge Si Ge Si Ge Si Ge Si Ge Si Ge Si Ge Si Ge Si Ge Si Ge Si Ge Si Ge Si H H", "substrate_atoms": 120, "positions_from_the_learned_potential_A": [[-11.08, 0.91, 6.93], [-12.67, 1.83, 8.49], [-11.09, 0.91, 10.05], [-12.67, 1.83, 13.1], [-11.09, 0.91, 14.66], [-12.67, 1.83, 16.23], [-11.09, 0.91, 19.31], [-12.67, 1.83, 20.87], [-11.09, 0.91, 22.44], [-12.66, 0.01, 25.45], [-11.08, 4.59, 27.02], [-12.68, 0.01, 28.58], [-12.67, 3.66, 6.93], [-14.25, 4.57, 8.49], [-12.67, 3.66, 10.05], [-14.25, 4.57, 13.1], [-12.67, 3.66, 14.66], [-14.25, 4.57, 16.23], [-12.67, 3.66, 19.31], [-14.25, 4.57, 20.87], [-12.67, 3.66, 22.44], [-14.25, 2.75, 25.44], [-12.67, 1.83, 27.01], [-14.26, 2.75, 28.56], [-7.92, 0.91, 6.93], [-9.5, 1.83, 8.49], [-7.92, 0.91, 10.05], [-9.5, 1.83, 13.1], [-7.92, 0.91, 14.66], [-9.5, 1.83, 16.23], [-7.92, 0.91, 19.31], [-9.5, 1.83, 20.87], [-7.92, 0.91, 22.44], [-9.5, 0.01, 25.45], [-7.92, 4.58, 27.0], [-9.49, 0.01, 28.58], [-9.5, 3.66, 6.93], [-11.09, 4.57, 8.49], [-9.5, 3.66, 10.05], [-11.09, 4.57, 13.1], [-9.5, 3.66, 14.66], [-11.09, 4.57, 16.23], [-9.5, 3.66, 19.31], [-11.09, 4.57, 20.87], [-9.5, 3.66, 22.44], [-11.08, 2.75, 25.45], [-9.5, 1.83, 27.01], [-11.08, 2.76, 28.57], [-4.75, 0.91, 6.93], [-6.34, 1.83, 8.49], [-4.75, 0.91, 10.05], [-6.33, 1.83, 13.1], [-4.75, 0.91, 14.66], [-6.33, 1.83, 16.23], [-4.75, 0.91, 19.31], [-6.33, 1.83, 20.87], [-4.75, 0.91, 22.44], [-6.34, 0.0, 25.43], [-4.75, 4.57, 26.99], [-6.32, 5.48, 28.56], [-6.33, 3.66, 6.93], [-7.92, 4.57, 8.49], [-6.33, 3.66, 10.05], [-7.92, 4.57, 13.1], [-6.33, 3.66, 14.66], [-7.92, 4.57, 16.23], [-6.33, 3.66, 19.31], [-7.92, 4.57, 20.87], [-6.33, 3.66, 22.44], [-7.92, 2.75, 25.45], [-6.33, 1.83, 27.0], [-7.91, 2.76, 28.56], [-1.58, 0.91, 6.93], [-3.17, 1.83, 8.49], [-1.58, 0.91, 10.05], [-3.17, 1.83, 13.1], [-1.58, 0.91, 14.66], [-3.17, 1.83, 16.23], [-1.58, 0.91, 19.31], [-3.17, 1.83, 20.87], [-1.58, 0.91, 22.44], [-3.16, 0.0, 25.42], [-1.58, 4.57, 26.98], [-3.16, 5.48, 28.55], [-3.17, 3.66, 6.93], [-4.75, 4.57, 8.49], [-3.17, 3.66, 10.05], [-4.75, 4.57, 13.1], [-3.17, 3.66, 14.66], [-4.75, 4.57, 16.23], [-3.17, 3.66, 19.31], [-4.75, 4.57, 20.87], [-3.17, 3.66, 22.44], [-4.75, 2.74, 25.43], [-3.16, 1.82, 26.99], [-4.75, 2.75, 28.56], [-14.25, 0.91, 6.93], [-0.0, 1.83, 8.49], [-14.25, 0.91, 10.05], [-0.0, 1.83, 13.1], [-14.25, 0.91, 14.66], [-0.0, 1.83, 16.23], [-14.25, 0.91, 19.31], [-0.0, 1.83, 20.87], [-14.25, 0.91, 22.44], [-15.83, 0.0, 25.43], [-14.25, 4.58, 27.0], [-0.01, 5.48, 28.56], [-15.84, 3.66, 6.93], [-1.58, 4.57, 8.49], [-15.84, 3.66, 10.05], [-1.58, 4.57, 13.1], [-0.0, 3.66, 14.66], [-1.58, 4.57, 16.23], [-0.0, 3.66, 19.31], [-1.58, 4.57, 20.87], [-0.0, 3.66, 22.44], [-1.58, 2.74, 25.43], [-15.84, 1.83, 27.0], [-1.58, 2.75, 28.56], [-9.14, 4.27, 53.27], [-11.12, 0.11, 53.28], [-7.16, 1.5, 51.34], [-9.14, 2.86, 51.34], [-9.14, 4.25, 49.39], [-7.16, 0.12, 49.39], [-7.16, 1.5, 47.43], [-9.14, 2.87, 47.43], [-9.14, 4.25, 45.47], [-7.16, 0.13, 45.47], [-7.16, 1.5, 43.52], [-9.14, 2.87, 43.52], [-9.14, 4.25, 41.56], [-7.16, 0.13, 41.56], [-7.16, 1.5, 39.6], [-9.14, 2.87, 39.6], [-9.14, 4.25, 37.64], [-7.16, 0.13, 37.64], [-7.16, 1.5, 35.67], [-9.14, 2.88, 35.67], [-9.16, 4.3, 33.73], [-7.17, 0.19, 33.63], [-7.19, 1.35, 31.47], [-9.17, 2.49, 32.19], [-9.14, 3.37, 54.51], [-11.11, 1.0, 54.48], [-13.1, 4.27, 53.27], [-15.08, 0.11, 53.28], [-11.12, 1.5, 51.34], [-13.1, 2.86, 51.34], [-13.1, 4.25, 49.39], [-11.12, 0.12, 49.39], [-11.12, 1.5, 47.43], [-13.1, 2.87, 47.43], [-13.1, 4.25, 45.47], [-11.12, 0.13, 45.47], [-11.12, 1.5, 43.52], [-13.1, 2.87, 43.52], [-13.1, 4.25, 41.56], [-11.12, 0.13, 41.56], [-11.12, 1.5, 39.6], [-13.1, 2.87, 39.6], [-13.1, 4.25, 37.64], [-11.12, 0.13, 37.64], [-11.12, 1.5, 35.67], [-13.1, 2.88, 35.68], [-13.09, 4.29, 33.73], [-11.12, 0.23, 33.62], [-11.12, 1.34, 31.4], [-13.06, 2.48, 32.18], [-13.1, 3.37, 54.51], [-15.07, 1.0, 54.48], [-1.22, 4.27, 53.27], [-3.2, 0.11, 53.28], [-15.08, 1.5, 51.34], [-1.22, 2.86, 51.34], [-1.22, 4.25, 49.39], [-15.08, 0.12, 49.39], [-15.08, 1.5, 47.43], [-1.23, 2.87, 47.43], [-1.23, 4.25, 45.47], [-15.08, 0.13, 45.47], [-15.08, 1.5, 43.52], [-1.23, 2.87, 43.52], [-1.23, 4.25, 41.56], [-15.08, 0.13, 41.56], [-15.08, 1.5, 39.6], [-1.23, 2.87, 39.6], [-1.23, 4.25, 37.64], [-15.08, 0.13, 37.64], [-15.08, 1.49, 35.67], [-1.22, 2.87, 35.68], [-1.21, 4.28, 33.73], [-15.08, 0.19, 33.63], [-15.05, 1.35, 31.48], [-1.19, 2.5, 32.16], [-1.22, 3.37, 54.51], [-3.19, 1.0, 54.48], [-5.18, 4.27, 53.27], [-7.16, 0.11, 53.28], [-3.2, 1.5, 51.34], [-5.18, 2.86, 51.34], [-5.18, 4.25, 49.39], [-3.2, 0.12, 49.39], [-3.21, 1.5, 47.43], [-5.19, 2.87, 47.43], [-5.19, 4.25, 45.47], [-3.21, 0.13, 45.47], [-3.21, 1.5, 43.52], [-5.19, 2.87, 43.52], [-5.19, 4.25, 41.56], [-3.21, 0.13, 41.56], [-3.21, 1.5, 39.6], [-5.19, 2.87, 39.6], [-5.19, 4.25, 37.64], [-3.21, 0.13, 37.64], [-3.2, 1.49, 35.67], [-5.18, 2.87, 35.68], [-5.19, 4.29, 33.73], [-3.2, 0.17, 33.64], [-3.2, 1.37, 31.52], [-5.21, 2.5, 32.17], [-5.18, 3.37, 54.51], [-7.15, 1.0, 54.48]], "relaxed_positions_A": [[-11.08, 0.91, 6.93], [-12.67, 1.83, 8.49], [-11.09, 0.91, 10.05], [-12.67, 1.83, 13.1], [-11.09, 0.91, 14.66], [-12.67, 1.83, 16.23], [-11.09, 0.91, 19.31], [-12.67, 1.83, 20.87], [-11.09, 0.91, 22.44], [-12.67, 0.01, 25.5], [-11.08, 4.59, 27.07], [-12.68, 0.0, 28.64], [-12.67, 3.66, 6.93], [-14.25, 4.57, 8.49], [-12.67, 3.66, 10.05], [-14.25, 4.57, 13.1], [-12.67, 3.66, 14.66], [-14.25, 4.57, 16.23], [-12.67, 3.66, 19.31], [-14.25, 4.57, 20.87], [-12.67, 3.66, 22.44], [-14.25, 2.75, 25.5], [-12.67, 1.84, 27.07], [-14.26, 2.76, 28.62], [-7.92, 0.91, 6.93], [-9.5, 1.83, 8.49], [-7.92, 0.91, 10.05], [-9.5, 1.83, 13.1], [-7.92, 0.91, 14.66], [-9.5, 1.83, 16.23], [-7.92, 0.91, 19.31], [-9.5, 1.83, 20.87], [-7.92, 0.91, 22.44], [-9.5, 0.01, 25.51], [-7.92, 4.58, 27.06], [-9.49, 0.01, 28.64], [-9.5, 3.66, 6.93], [-11.09, 4.57, 8.49], [-9.5, 3.66, 10.05], [-11.09, 4.57, 13.1], [-9.5, 3.66, 14.66], [-11.09, 4.57, 16.23], [-9.5, 3.66, 19.31], [-11.09, 4.57, 20.87], [-9.5, 3.66, 22.44], [-11.08, 2.75, 25.51], [-9.5, 1.84, 27.07], [-11.09, 2.76, 28.63], [-4.75, 0.91, 6.93], [-6.34, 1.83, 8.49], [-4.75, 0.91, 10.05], [-6.33, 1.83, 13.1], [-4.75, 0.91, 14.66], [-6.33, 1.83, 16.23], [-4.75, 0.91, 19.31], [-6.33, 1.83, 20.87], [-4.75, 0.91, 22.44], [-6.34, 0.01, 25.49], [-4.75, 4.57, 27.04], [-6.32, 5.48, 28.61], [-6.33, 3.66, 6.93], [-7.92, 4.57, 8.49], [-6.33, 3.66, 10.05], [-7.92, 4.57, 13.1], [-6.33, 3.66, 14.66], [-7.92, 4.57, 16.23], [-6.33, 3.66, 19.31], [-7.92, 4.57, 20.87], [-6.33, 3.66, 22.44], [-7.92, 2.75, 25.5], [-6.33, 1.83, 27.06], [-7.91, 2.76, 28.62], [-1.58, 0.91, 6.93], [-3.17, 1.83, 8.49], [-1.58, 0.91, 10.05], [-3.17, 1.83, 13.1], [-1.58, 0.91, 14.66], [-3.17, 1.83, 16.23], [-1.58, 0.91, 19.31], [-3.17, 1.83, 20.87], [-1.58, 0.91, 22.44], [-3.17, 0.0, 25.48], [-1.58, 4.57, 27.04], [-3.17, 5.47, 28.6], [-3.17, 3.66, 6.93], [-4.75, 4.57, 8.49], [-3.17, 3.66, 10.05], [-4.75, 4.57, 13.1], [-3.17, 3.66, 14.66], [-4.75, 4.57, 16.23], [-3.17, 3.66, 19.31], [-4.75, 4.57, 20.87], [-3.17, 3.66, 22.44], [-4.75, 2.74, 25.49], [-3.17, 1.82, 27.05], [-4.75, 2.75, 28.62], [-14.25, 0.91, 6.93], [-0.0, 1.83, 8.49], [-14.25, 0.91, 10.05], [0.0, 1.83, 13.1], [-14.25, 0.91, 14.66], [0.0, 1.83, 16.23], [-14.25, 0.91, 19.31], [0.0, 1.83, 20.87], [-14.25, 0.91, 22.44], [-15.83, 0.01, 25.49], [-14.25, 4.58, 27.06], [-0.01, 5.48, 28.61], [-15.84, 3.66, 6.93], [-1.58, 4.57, 8.49], [-15.84, 3.66, 10.05], [-1.58, 4.57, 13.1], [0.0, 3.66, 14.66], [-1.58, 4.57, 16.23], [0.0, 3.66, 19.31], [-1.58, 4.57, 20.87], [0.0, 3.66, 22.44], [-1.58, 2.73, 25.49], [-15.84, 1.83, 27.06], [-1.58, 2.75, 28.62], [-9.13, 4.28, 53.34], [-11.11, 0.13, 53.36], [-7.15, 1.52, 51.42], [-9.14, 2.88, 51.42], [-9.14, 4.27, 49.46], [-7.16, 0.14, 49.47], [-7.16, 1.52, 47.51], [-9.14, 2.89, 47.51], [-9.14, 4.27, 45.55], [-7.16, 0.14, 45.55], [-7.16, 1.52, 43.59], [-9.14, 2.89, 43.59], [-9.14, 4.27, 41.63], [-7.16, 0.14, 41.63], [-7.16, 1.52, 39.68], [-9.14, 2.89, 39.68], [-9.14, 4.27, 37.72], [-7.16, 0.14, 37.72], [-7.16, 1.51, 35.75], [-9.14, 2.89, 35.76], [-9.15, 4.31, 33.81], [-7.16, 0.19, 33.74], [-7.18, 1.34, 31.59], [-9.16, 2.47, 32.33], [-9.13, 3.38, 54.59], [-11.11, 1.01, 54.56], [-13.09, 4.28, 53.34], [-15.07, 0.13, 53.36], [-11.11, 1.52, 51.42], [-13.09, 2.88, 51.42], [-13.1, 4.27, 49.46], [-11.12, 0.14, 49.47], [-11.12, 1.52, 47.51], [-13.1, 2.89, 47.51], [-13.1, 4.27, 45.55], [-11.12, 0.14, 45.55], [-11.12, 1.52, 43.59], [-13.1, 2.89, 43.59], [-13.1, 4.27, 41.63], [-11.12, 0.14, 41.63], [-11.12, 1.52, 39.68], [-13.1, 2.89, 39.68], [-13.1, 4.27, 37.72], [-11.12, 0.14, 37.72], [-11.12, 1.52, 35.75], [-13.1, 2.89, 35.76], [-13.09, 4.31, 33.81], [-11.12, 0.2, 33.74], [-11.12, 1.33, 31.56], [-13.08, 2.47, 32.33], [-13.09, 3.38, 54.59], [-15.07, 1.01, 54.56], [-1.21, 4.28, 53.34], [-3.19, 0.13, 53.36], [-15.07, 1.52, 51.42], [-1.22, 2.88, 51.42], [-1.22, 4.27, 49.46], [-15.08, 0.14, 49.47], [-15.08, 1.52, 47.51], [-1.22, 2.89, 47.51], [-1.22, 4.27, 45.55], [-15.08, 0.14, 45.55], [-15.08, 1.52, 43.59], [-1.22, 2.89, 43.59], [-1.22, 4.27, 41.63], [-15.08, 0.14, 41.63], [-15.08, 1.52, 39.68], [-1.22, 2.89, 39.68], [-1.22, 4.27, 37.72], [-15.08, 0.14, 37.72], [-15.08, 1.51, 35.75], [-1.22, 2.88, 35.76], [-1.22, 4.3, 33.81], [-15.08, 0.18, 33.74], [-15.06, 1.34, 31.59], [-1.2, 2.46, 32.34], [-1.22, 3.38, 54.59], [-3.19, 1.01, 54.56], [-5.17, 4.28, 53.34], [-7.15, 0.13, 53.36], [-3.19, 1.52, 51.42], [-5.18, 2.88, 51.42], [-5.18, 4.27, 49.46], [-3.2, 0.14, 49.47], [-3.2, 1.52, 47.51], [-5.18, 2.89, 47.51], [-5.18, 4.27, 45.55], [-3.2, 0.14, 45.55], [-3.2, 1.52, 43.59], [-5.18, 2.89, 43.59], [-5.18, 4.27, 41.63], [-3.2, 0.14, 41.63], [-3.2, 1.52, 39.68], [-5.18, 2.89, 39.68], [-5.18, 4.27, 37.72], [-3.2, 0.14, 37.72], [-3.2, 1.51, 35.75], [-5.18, 2.88, 35.76], [-5.19, 4.3, 33.81], [-3.2, 0.17, 33.74], [-3.2, 1.36, 31.62], [-5.2, 2.46, 32.34], [-5.17, 3.38, 54.59], [-7.15, 1.01, 54.56]], "largest_force_eV_per_A": 0.03}, "notes_on_the_results": {"warnings": ["Alone, the slab of SiGe has states deep in its gap, as a face that isn't fully reconstructed does. Its bare levels, the dipole and the work may therefore be far from a real surface's.", "The joined cell has next to no gap in r²SCAN, so the offsets depend on how the states there are filled.", "The interface has rearranged, moving an atom of S in WS₂ by 1.8 Å. The work includes that, and another search could end elsewhere."]}, "run_times": ["structure search with the learned potential PET-MAD and D3 (224 atoms): 335 s on 16 vCPUs (AMD EPYC).", "r²SCAN+rVV10 potentials and edges of a bulk crystal in our DFT code, 2 runs (2 to 6 atoms): 3 to 7 s each on 16 vCPUs (AMD EPYC).", "HSE06 band edges of a bulk crystal in our DFT code, 2 runs (2 to 6 atoms): 4 to 10 s each on 16 vCPUs (AMD EPYC).", "r²SCAN+rVV10 relaxation of a slab in our DFT code, 3 runs (104 to 224 atoms): 95 to 622 s each on 16 vCPUs (AMD EPYC, Intel Xeon).", "r²SCAN+rVV10 single point of a slab in our DFT code, 3 runs (104 to 224 atoms): 44 to 256 s each on 16 vCPUs (AMD EPYC)."]}